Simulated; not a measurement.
{"series": "Wet etching by OH⁻, with 3 further water molecules: A bond at a corner of a ten-atom cage cut from silicon and capped with H, as on a (111) face", "what_changes": "the centre's groups", "about": "These values are gathered from the members' own records, and the series may have further members that aren't given here. A pair of members is compared in the methods that have both. The methods disagree on it if two put it in opposite orders, each by more than any stated margin, and it's otherwise too close to tell if one is within that margin. Signs are counted likewise. A percentage is null where the mean size is within the margin. Agreement between methods doesn't show that they're right.", "quantities": [{"quantity": "the free-energy barrier at 25 °C, in kJ/mol, as the largest rise from the separate reactants, their complex or an intermediate", "methods_and_checks": ["Each cluster is a free molecule, whose name gives the bond that breaks after a dash, or as atoms 1 and 2 of its SMILES, and one step's rate isn't a film's etch rate. The functionals' values are def2-TZVPD single points by PySCF 2.15.1, in SMD water unless another continuum is named, on B3LYP-D4's structures, which a learned potential proposed, and with B3LYP-D4's vibrations. Any CCSD(T) is Psi4 1.11's DLPNO, with MP2's correction to the basis limit and ωB97M-V's solvation. The separate reactants are the cluster alone, and the etchant with its waters, each at 1 mol/L but for water, which is pure. Every method's barrier is along the path whose top is the lowest found by ωB97M-V, though it may start from a minimum beside that path, and every method's highest free energy is on that same path, which needn't be the lowest by the other methods. These calculations missed their check against measurements. ωB97M-V's barriers are 13 kJ/mol (17%) off on average for molecules in water, and order 49 of 53 clearly different pairs rightly, but its differences are about as far off as the measured ones are large. Against films' etch rates it's 27 kJ/mol (30%) off for Si, Ge and their compounds, and 44 (54%) too low for metals' oxides. It orders only 24 of 35 clear pairs of films rightly, and wrongly makes nitride faster than silica in dilute HF, and Ge slower than Si in H₂O₂.", "Water's own path also runs in such a bath, so a barrier above water's doesn't mean that this etchant slows the step."], "members": [{"member": "SiH–Si at a corner of a ten-atom cage cut from silicon and capped with H, as on a (111) face", "note": "Associative.", "ωB97M-V": 56.9, "PBE0-D3(BJ)": 60.0, "r²SCAN-D4": 55.9, "LC-ωPBE-D3(BJ)": 76.2, "ωB97M-V in C-PCM": 54.5}, {"member": "Si(OH)–Si at a corner of a ten-atom cage cut from silicon and capped with H, as on a (111) face", "note": "Associative.", "ωB97M-V": 57.6, "PBE0-D3(BJ)": 64.9, "r²SCAN-D4": 62.7, "LC-ωPBE-D3(BJ)": 63.1, "ωB97M-V in C-PCM": 57.6}, {"member": "SiF–Si at a corner of a ten-atom cage cut from silicon and capped with H, as on a (111) face", "note": "Associative.", "ωB97M-V": 49.0, "PBE0-D3(BJ)": 51.9, "r²SCAN-D4": 45.8, "LC-ωPBE-D3(BJ)": 54.7, "ωB97M-V in C-PCM": 50.6}], "agreement": {"margin": 4.0, "all methods": {"on_each_member's_sign": {"agree": 3, "disagree": 0}, "on_each_pair's_order": {"agree": 1, "disagree": 1, "too_close_to_tell": 1}}, "PBE0-D3(BJ) against ωB97M-V": {"on_each_member's_sign": {"agree": 3, "disagree": 0}, "on_each_pair's_order": {"agree": 2, "disagree": 0, "too_close_to_tell": 1}, "mean_difference": 4.43, "mean_absolute_difference_as_percent_of_the_mean_size": 8.1, "mean_absolute_difference_in_changes_between_members_as_percent_of_their_mean_size": 51.2}, "r²SCAN-D4 against ωB97M-V": {"on_each_member's_sign": {"agree": 3, "disagree": 0}, "on_each_pair's_order": {"agree": 2, "disagree": 0, "too_close_to_tell": 1}, "mean_difference": 0.3, "mean_absolute_difference_as_percent_of_the_mean_size": 5.7, "mean_absolute_difference_in_changes_between_members_as_percent_of_their_mean_size": 96.5}, "LC-ωPBE-D3(BJ) against ωB97M-V": {"on_each_member's_sign": {"agree": 3, "disagree": 0}, "on_each_pair's_order": {"agree": 2, "disagree": 0, "too_close_to_tell": 1}, "mean_difference": 10.2, "mean_absolute_difference_as_percent_of_the_mean_size": 18.7, "mean_absolute_difference_in_changes_between_members_as_percent_of_their_mean_size": 160.5}, "ωB97M-V in C-PCM against ωB97M-V": {"on_each_member's_sign": {"agree": 3, "disagree": 0}, "on_each_pair's_order": {"agree": 1, "disagree": 0, "too_close_to_tell": 2}, "mean_difference": -0.267, "mean_absolute_difference_as_percent_of_the_mean_size": 2.4, "mean_absolute_difference_in_changes_between_members_as_percent_of_their_mean_size": 46.5}}}, {"quantity": "the path's highest free energy above the separate reactants at 25 °C, in kJ/mol", "methods_and_checks": ["Each cluster is a free molecule, whose name gives the bond that breaks after a dash, or as atoms 1 and 2 of its SMILES, and one step's rate isn't a film's etch rate. The functionals' values are def2-TZVPD single points by PySCF 2.15.1, in SMD water unless another continuum is named, on B3LYP-D4's structures, which a learned potential proposed, and with B3LYP-D4's vibrations. Any CCSD(T) is Psi4 1.11's DLPNO, with MP2's correction to the basis limit and ωB97M-V's solvation. The separate reactants are the cluster alone, and the etchant with its waters, each at 1 mol/L but for water, which is pure. Every method's barrier is along the path whose top is the lowest found by ωB97M-V, though it may start from a minimum beside that path, and every method's highest free energy is on that same path, which needn't be the lowest by the other methods. These calculations missed their check against measurements. ωB97M-V's barriers are 13 kJ/mol (17%) off on average for molecules in water, and order 49 of 53 clearly different pairs rightly, but its differences are about as far off as the measured ones are large. Against films' etch rates it's 27 kJ/mol (30%) off for Si, Ge and their compounds, and 44 (54%) too low for metals' oxides. It orders only 24 of 35 clear pairs of films rightly, and wrongly makes nitride faster than silica in dilute HF, and Ge slower than Si in H₂O₂.", "Water's own path also runs in such a bath, so a barrier above water's doesn't mean that this etchant slows the step."], "members": [{"member": "SiH–Si at a corner of a ten-atom cage cut from silicon and capped with H, as on a (111) face", "ωB97M-V": 56.9, "PBE0-D3(BJ)": 60.0, "r²SCAN-D4": 55.9, "LC-ωPBE-D3(BJ)": 76.2, "ωB97M-V in C-PCM": 54.5}, {"member": "Si(OH)–Si at a corner of a ten-atom cage cut from silicon and capped with H, as on a (111) face", "ωB97M-V": 39.6, "PBE0-D3(BJ)": 44.4, "r²SCAN-D4": 38.9, "LC-ωPBE-D3(BJ)": 48.4, "ωB97M-V in C-PCM": 36.9}, {"member": "SiF–Si at a corner of a ten-atom cage cut from silicon and capped with H, as on a (111) face", "ωB97M-V": 49.0, "PBE0-D3(BJ)": 51.9, "r²SCAN-D4": 45.8, "LC-ωPBE-D3(BJ)": 54.7, "ωB97M-V in C-PCM": 50.6}], "agreement": {"margin": 4.0, "all methods": {"on_each_member's_sign": {"agree": 3, "disagree": 0}, "on_each_pair's_order": {"agree": 2, "disagree": 0, "too_close_to_tell": 1}}, "PBE0-D3(BJ) against ωB97M-V": {"on_each_member's_sign": {"agree": 3, "disagree": 0}, "on_each_pair's_order": {"agree": 3, "disagree": 0}, "mean_difference": 3.6, "mean_absolute_difference_as_percent_of_the_mean_size": 7.4, "mean_absolute_difference_in_changes_between_members_as_percent_of_their_mean_size": 11.0}, "r²SCAN-D4 against ωB97M-V": {"on_each_member's_sign": {"agree": 3, "disagree": 0}, "on_each_pair's_order": {"agree": 3, "disagree": 0}, "mean_difference": -1.63, "mean_absolute_difference_as_percent_of_the_mean_size": 3.4, "mean_absolute_difference_in_changes_between_members_as_percent_of_their_mean_size": 14.5}, "LC-ωPBE-D3(BJ) against ωB97M-V": {"on_each_member's_sign": {"agree": 3, "disagree": 0}, "on_each_pair's_order": {"agree": 3, "disagree": 0}, "mean_difference": 11.3, "mean_absolute_difference_as_percent_of_the_mean_size": 23.2, "mean_absolute_difference_in_changes_between_members_as_percent_of_their_mean_size": 78.6}, "ωB97M-V in C-PCM against ωB97M-V": {"on_each_member's_sign": {"agree": 3, "disagree": 0}, "on_each_pair's_order": {"agree": 2, "disagree": 0, "too_close_to_tell": 1}, "mean_difference": -1.17, "mean_absolute_difference_as_percent_of_the_mean_size": 4.6, "mean_absolute_difference_in_changes_between_members_as_percent_of_their_mean_size": 24.9}}}]}